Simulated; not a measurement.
{"title": "C dissolved in CoSi₂, between its sites and at its vacancies", "series": ["C in silicides, at vacancies", "C in silicides, between the sites", "Light impurities in CoSi₂, at Co vacancies", "Light impurities in CoSi₂, at Si vacancies", "Light impurities in CoSi₂, between the sites"], "method": "Plane-wave PAW DFT in VASP 6.6.1, in a neutral periodic cell of the ideal crystal, of fixed size, with no spin–orbit coupling. The supercells have no spin, though PBEsol tested the guest's main structures for a moment. The learned potentials PET-OMat-S 1.0 and PET-MAD-S 1.6 proposed structures and shaped the optimiser's steps, and give none of the values. r²SCAN relaxed them with quicker settings: a coarse 2×2×2 k-mesh, a smearing of 0.2 eV, a cutoff of 400 eV, and softer PAW datasets, some with fewer semicore shells. Those also gave the guest's force constants, by central differences with the host held still. Its final energies are single points at 500 eV, with the recommended or harder datasets, on a 4×4×4 mesh in the coarse mesh's density (Harris's energy), extrapolated from a smearing of 0.1 eV to none. For those each structure was given any symmetry that it had within 0.1 Å, and stretched to those datasets' lattice, which was relaxed at 800 eV. r²SCAN+rVV10, PBEsol and RPBE gave single points at those structures on the coarse mesh, stretched to each one's own lattice (for r²SCAN+rVV10 only to first order, by the pressure), and take r²SCAN's correction for the mesh and its force constants. Each relaxed its own gases and elements.", "search": "Each potential relaxed the guest from starts all over the crystal and within 2.8 Å of each vacancy, and shook the lowest forms. Forms with a neighbour of another element in the vacancy, and the guest at that neighbour's site, were also sought. r²SCAN screened the unlike low ones by single points, and relaxed the likeliest. A lower form can be missed, and the guest meets no other defect or guest. Twenty random cases were searched again, harder and from another seed but with the same potentials. They gave no lower interstitial, and one trap that was 0.04 eV lower. ", "definitions": "A solution energy is that of putting one guest atom in the crystal, in the lowest form found, and is positive where that costs energy. It's static unless it has the zero-point energies, of the guest and the gas alone. At a vacancy the guest may take the empty site or lie beside it, and the removed atom joins its own pure element (hexagonal close-packed Co; diamond-cubic Si), so those energies are lower in a crystal that is poor in that element, and the sites are not for one equilibrium. A binding energy is that gained when an interstitial guest meets a vacancy that is already there. A solubility is the guests per host atom in equilibrium with 1 bar of each named gas, for an ideal gas and guests that don't meet. Above about −2 it only says how far the guest's activity must fall for the solution to be dilute, and any compound that the guest forms with the host would cap it. Values at a temperature count the guest's own harmonic vibrations and its equivalent places, but not the host's vibrations, expansion, melting or changes of phase, which can be worth a decade or two. A relaxation volume is the defect's swelling of the crystal at a fixed shape: the rise in the cell's pressure times its volume, over the bulk modulus for an even scaling of the perfect crystal. A free crystal's can differ much where the crystal is anisotropic or its atoms shift under pressure, and a small one even in sign. The strain energy is roughly what the even swelling would release, and hasn't been taken off.", "known_errors": "We found no sound measurement for this sort of guest and host, so these values are unchecked. In tests, a still finer mesh moved solution and binding energies by up to 0.07 eV (6%) in eight cases, harder datasets at 600 eV by up to 0.04 eV (1%) in six, and a self-consistent density moved five solution energies by up to 0.03 eV (1%). Seventeen metals' vacancies were within 3% of a second program's. The fine mesh's own correction can be 0.6 eV (20 to 60%), so the other methods, which borrow it, aren't wholly independent. The cell's size wasn't tested. Relaxation volumes come from the coarse mesh, and were up to 12% off for five interstitials, and probably about 20% for copper's vacancy, though one doubtful test gave 50%.", "doubts": ["Some of these results are doubtful; see the notes after them."], "host": {"name": "CoSi₂", "structure": "fluorite", "space_group": "Fm-3m (225)", "r²SCAN lattice constants, Å": [5.314, 5.314, 5.314], "r²SCAN bulk modulus, under a uniform stretch with no relaxation, GPa": 198, "supercell": "192 sites, about 15 Å or more from their images", "formation energy, eV per atom": {"r²SCAN": -0.42, "r²SCAN+rVV10": -0.43, "PBEsol": -0.58, "RPBE": -0.42}, "r²SCAN mean Bader charges, e": {"Co": -1.23, "Si": 0.62}}, "forms": {"as an interstitial": {"solution energy, eV": {"from diamond": {"static": {"r²SCAN": 2.34, "r²SCAN+rVV10": 2.26, "PBEsol": 2.22, "RPBE": 2.34}}, "from CH₄, leaving H₂": {"static": {"r²SCAN": 3.68, "r²SCAN+rVV10": 3.48, "PBEsol": 3.52, "RPBE": 3.78}, "with zero-point energies": {"r²SCAN": 3.08, "r²SCAN+rVV10": 2.87, "PBEsol": 2.92, "RPBE": 3.19}}}, "agreement": "r²SCAN, r²SCAN+rVV10, PBEsol and RPBE put the static solution energy from diamond from 2.22 to 2.34 eV, a spread of 5% of r²SCAN's value.", "log₁₀ of the solubility in this form": {"under CH₄ and H₂": {"100 °C": {"r²SCAN": -37.3, "r²SCAN+rVV10": -34.5, "PBEsol": -35.2, "RPBE": -38.9}, "400 °C": {"r²SCAN": -17.6, "r²SCAN+rVV10": -16.1, "PBEsol": -16.5, "RPBE": -18.5}, "800 °C": {"r²SCAN": -8.3, "r²SCAN+rVV10": -7.3, "PBEsol": -7.5, "RPBE": -8.8}}}, "r²SCAN's lowest form": {"form": "The guest is on a site of Co, 0.3 Å from its centre. An atom of Co (4.7 Å from the guest) lies off the sites, or shares one.", "guest's nearest atoms' distances, Å": {"Si": [2.1, 2.11, 2.12, 2.12, 2.21, 2.59, 2.59, 2.65]}, "guest's Bader charge, e": -2.22, "guest's Bader volume, Å³": 14.1, "quanta of the guest's vibrations, meV": [36, 38, 43], "relaxation volume, Å³": -1.6, "strain energy of the fixed cell, eV": 0.0, "atoms around the guest (x y z from it, Å)": "Si -1.27 -1.10 1.27; Si -1.09 1.45 1.09; Si 1.37 -1.04 1.23; Si -1.23 -1.04 -1.37; Si 1.39 -1.03 -1.39; Si 1.48 1.68 1.31; Si -1.31 1.68 -1.48; Si 1.46 1.67 -1.46; Co -2.55 -2.35 -0.08; Co 0.08 -2.35 2.55"}}, "at the Co vacancy": {"lone vacancy's formation energy, eV": {"r²SCAN": 2.1, "r²SCAN+rVV10": 2.1, "PBEsol": 2.3, "RPBE": 2.07}, "solution energy, with the making of the vacancy, eV": {"from diamond": {"static": {"r²SCAN": 3.02, "r²SCAN+rVV10": 2.99, "PBEsol": 3.22, "RPBE": 3.1}}, "from CH₄, leaving H₂": {"static": {"r²SCAN": 4.37, "r²SCAN+rVV10": 4.21, "PBEsol": 4.51, "RPBE": 4.54}, "with zero-point energies": {"r²SCAN": 3.74, "r²SCAN+rVV10": 3.58, "PBEsol": 3.9, "RPBE": 3.93}}}, "binding energy, eV": {"static": {"r²SCAN": 1.41, "r²SCAN+rVV10": 1.37, "PBEsol": 1.3, "RPBE": 1.31}, "with zero-point energies": {"r²SCAN": 1.44, "r²SCAN+rVV10": 1.39, "PBEsol": 1.32, "RPBE": 1.33}}, "agreement": "r²SCAN, r²SCAN+rVV10, PBEsol and RPBE put the static binding energy from 1.30 to 1.41 eV, a spread of 8% of r²SCAN's value.", "log₁₀ of the vacancies per host atom that would trap half of the guests": {"100 °C": {"r²SCAN": -18.9, "r²SCAN+rVV10": -18.4, "PBEsol": -17.4, "RPBE": -17.5}, "400 °C": {"r²SCAN": -10.4, "r²SCAN+rVV10": -10.1, "PBEsol": -9.5, "RPBE": -9.6}, "800 °C": {"r²SCAN": -6.4, "r²SCAN+rVV10": -6.2, "PBEsol": -5.9, "RPBE": -5.9}}, "in r²SCAN": {"form": "The guest is on a site of Co, 0.0 Å from its centre.", "guest's nearest atoms' distances, Å": {"Si": [2.29, 2.29, 2.29, 2.29, 2.29, 2.29, 2.29, 2.29]}, "guest's Bader charge, e": -1.97, "guest's Bader volume, Å³": 13.6, "quanta of the guest's vibrations, meV": [23, 23, 23], "relaxation volume, Å³": -5.1, "strain energy of the fixed cell, eV": 0.01, "atoms around the guest (x y z from it, Å)": "Si 1.32 1.32 1.32; Si 1.32 -1.32 -1.32; Si -1.32 1.32 -1.32; Si 1.32 1.32 -1.32; Si -1.32 -1.32 1.32; Si 1.32 -1.32 1.32; Si -1.32 1.32 1.32; Si -1.32 -1.32 -1.32"}}, "at the Si vacancy": {"lone vacancy's formation energy, eV": {"r²SCAN": 2.34, "r²SCAN+rVV10": 2.45, "PBEsol": 2.59, "RPBE": 2.0}, "solution energy, with the making of the vacancy, eV": {"from diamond": {"static": {"r²SCAN": 3.23, "r²SCAN+rVV10": 3.25, "PBEsol": 3.3, "RPBE": 3.0}}, "from CH₄, leaving H₂": {"static": {"r²SCAN": 4.58, "r²SCAN+rVV10": 4.48, "PBEsol": 4.59, "RPBE": 4.45}, "with zero-point energies": {"r²SCAN": 4.0, "r²SCAN+rVV10": 3.89, "PBEsol": 4.02, "RPBE": 3.88}}}, "binding energy, eV": {"static": {"r²SCAN": 1.44, "r²SCAN+rVV10": 1.45, "PBEsol": 1.51, "RPBE": 1.33}, "with zero-point energies": {"r²SCAN": 1.42, "r²SCAN+rVV10": 1.43, "PBEsol": 1.49, "RPBE": 1.31}}, "agreement": "r²SCAN, r²SCAN+rVV10, PBEsol and RPBE put the static binding energy from 1.33 to 1.51 eV, a spread of 12% of r²SCAN's value.", "log₁₀ of the vacancies per host atom that would trap half of the guests": {"100 °C": {"r²SCAN": -18.7, "r²SCAN+rVV10": -18.8, "PBEsol": -19.6, "RPBE": -17.2}, "400 °C": {"r²SCAN": -10.1, "r²SCAN+rVV10": -10.1, "PBEsol": -10.6, "RPBE": -9.3}, "800 °C": {"r²SCAN": -6.1, "r²SCAN+rVV10": -6.1, "PBEsol": -6.4, "RPBE": -5.6}}, "in r²SCAN": {"form": "The guest is on a site of Si, 0.52 Å from its centre.", "guest's nearest atoms' distances, Å": {"Co": [1.9, 1.96, 1.96, 1.96], "Si": [2.38, 2.38, 2.38]}, "guest's Bader charge, e": -0.9, "guest's Bader volume, Å³": 9.8, "quanta of the guest's vibrations, meV": [43, 43, 80], "relaxation volume, Å³": -6.7, "strain energy of the fixed cell, eV": 0.01, "atoms around the guest (x y z from it, Å)": "Co -1.10 -1.10 -1.10; Co -0.63 1.31 1.31; Co 1.31 -0.63 1.31; Co 1.31 1.31 -0.63; Si 0.24 0.24 -2.35; Si 0.24 -2.35 0.24; Si -2.35 0.24 0.24; Si 3.11 0.32 0.32; Si 0.32 3.11 0.32; Si 0.32 0.32 3.11; Si 0.27 -2.40 -2.40; Si -2.40 0.27 -2.40; Si -2.40 -2.40 0.27"}}}, "notes_on_the_results": {"doubts": ["In the lowest interstitial at least one of the host's atoms has left its own site, which may take a high barrier. The values assume that such an atom stays near, though it may go off altogether and leave the guest with a vacancy. By the quicker settings, the guest in the undisturbed crystal lies about 0.9 eV higher, and would have a higher solution energy, a stronger binding to vacancies and perhaps a lower barrier, by up to that much."]}, "run_times": ["a perfect crystal, relaxed in r²SCAN in VASP, 5 runs (2 to 3 atoms): 62 to 189 s each on 32 vCPUs (AMD EPYC, Intel Xeon).", "a perfect crystal, relaxed in PBEsol in VASP, 4 runs (2 to 3 atoms): 34 to 140 s each on 32 vCPUs (AMD EPYC).", "a perfect crystal, relaxed in RPBE in VASP, 4 runs (2 to 3 atoms): 33 to 172 s each on 32 vCPUs (AMD EPYC, Intel Xeon).", "a perfect crystal, relaxed in r²SCAN+rVV10 in VASP, 4 runs (2 to 3 atoms): 68 to 237 s each on 32 vCPUs (AMD EPYC, Intel Xeon).", "a reference gas, relaxed in r²SCAN in VASP, with its vibrations, 2 runs (2 to 5 atoms): 197 to 443 s each on 16 vCPUs (AMD EPYC).", "a reference gas, relaxed in PBEsol in VASP, with its vibrations, 2 runs (2 to 5 atoms): 195 to 223 s each on 16 vCPUs (AMD EPYC).", "a reference gas, relaxed in RPBE in VASP, with its vibrations, 2 runs (2 to 5 atoms): 90 to 269 s each on 16 vCPUs (AMD EPYC, Intel Xeon).", "a reference gas, relaxed in r²SCAN+rVV10 in VASP, with its vibrations, 2 runs (2 to 5 atoms): 550 to 2,214 s each on 16 vCPUs (AMD EPYC).", "single points in r²SCAN and r²SCAN+rVV10 in VASP, with Bader charges by critic2, and r²SCAN's levels on the fine mesh, 9 runs (191 to 193 atoms): 5,334 to 21,130 s each on 32 vCPUs (AMD EPYC, Intel Xeon).", "a PBEsol single point in VASP, on the coarse mesh, 9 runs (191 to 193 atoms): 1,694 to 3,688 s each on 16 vCPUs (AMD EPYC, Intel Xeon).", "a RPBE single point in VASP, on the coarse mesh, 9 runs (191 to 193 atoms): 2,021 to 3,750 s each on 16 vCPUs (AMD EPYC, Intel Xeon).", "a search for forms and paths with the learned potential PET-OMat-S 1.0, which only proposes structures (193 atoms): 4,806 s on 8 vCPUs (AMD EPYC).", "a search with a learned potential, with no result as it ran out of memory, 3 runs: 49 to 113 s each on 8 vCPUs (AMD EPYC, Intel Xeon).", "a search for forms and paths with the learned potential PET-MAD-S 1.6, which only proposes structures (193 atoms): 2,069 s on 32 vCPUs (Intel Xeon).", "the choice of the next runs, with any further paths from the learned potential PET-OMat-S 1.0, 14 runs: 3 to 109 s each on 4 vCPUs (AMD EPYC, Intel Xeon).", "a r²SCAN single point in VASP, to screen a proposed structure, 51 runs (191 to 193 atoms): 1,839 to 5,132 s each on 16 vCPUs (AMD EPYC, Intel Xeon).", "a r²SCAN relaxation in VASP, with the guest's force constants, 11 runs (192 to 193 atoms): 4,852 to 16,347 s each on 32 vCPUs (AMD EPYC, Intel Xeon).", "a r²SCAN search for a saddle in VASP, with the guest's force constants and a descent to its ends, 6 runs (193 atoms): 11,303 to 22,576 s each on 32 vCPUs (AMD EPYC, Intel Xeon).", "PBEsol single points in VASP, with and without spin, 4 runs (192 to 193 atoms): 3,756 to 5,971 s each on 16 vCPUs (AMD EPYC, Intel Xeon).", "a search with a learned potential, with no result as it ran out of memory, 2 runs: 82 to 89 s each on 4 vCPUs (AMD EPYC).", "a search for single sites' forms with the learned potential PET-MAD-S 1.6, which only proposes structures, 2 runs (191 atoms): 384 to 643 s each on 16 vCPUs (Intel Xeon).", "a search for single sites' forms with the learned potential PET-OMat-S 1.0, which only proposes structures, 2 runs (191 atoms): 267 to 574 s each on 4 vCPUs (AMD EPYC).", "a r²SCAN relaxation in VASP, 2 runs (191 atoms): 3,401 to 6,177 s each on 32 vCPUs (AMD EPYC).", "a search for the guest's forms at a vacancy with the learned potential PET-OMat-S 1.0, which only proposes structures, 4 runs (192 atoms): 234 to 421 s each on 8 vCPUs (AMD EPYC, Intel Xeon).", "a search for the guest's forms at a vacancy with the learned potential PET-MAD-S 1.6, which only proposes structures, 2 runs (192 atoms): 352 to 472 s each on 32 vCPUs (AMD EPYC, Intel Xeon)."]}